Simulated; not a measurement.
{"title": "I dissolved in Pd₂Si, between its sites and at its vacancies", "series": ["I in silicides, at vacancies", "I in silicides, between the sites", "Light impurities in Pd₂Si, at Pd vacancies", "Light impurities in Pd₂Si, at Si vacancies", "Light impurities in Pd₂Si, between the sites"], "method": "Plane-wave PAW DFT in VASP 6.6.1, in a neutral periodic cell of the ideal crystal, of fixed size, with no spin–orbit coupling. The supercells have no spin, though PBEsol tested the guest's main structures for a moment. The learned potentials PET-OMat-S 1.0 and PET-MAD-S 1.6 proposed structures and shaped the optimiser's steps, and give none of the values. r²SCAN relaxed them with quicker settings: a coarse 2×2×2 k-mesh, a smearing of 0.2 eV, a cutoff of 400 eV, and softer PAW datasets, some with fewer semicore shells. Those also gave the guest's force constants, by central differences with the host held still. Its final energies are single points at 500 eV, with the recommended or harder datasets, on a 5×5×4 mesh in the coarse mesh's density (Harris's energy), extrapolated from a smearing of 0.1 eV to none. For those each structure was given any symmetry that it had within 0.1 Å, and stretched to those datasets' lattice, which was relaxed at 800 eV. r²SCAN+rVV10, PBEsol and RPBE gave single points at those structures on the coarse mesh, stretched to each one's own lattice (for r²SCAN+rVV10 only to first order, by the pressure), and take r²SCAN's correction for the mesh and its force constants. Each relaxed its own gases and elements.", "search": "Each potential relaxed the guest from starts all over the crystal and within 2.8 Å of each vacancy, and shook the lowest forms. Forms with a neighbour of another element in the vacancy, and the guest at that neighbour's site, were also sought. r²SCAN screened the unlike low ones by single points, and relaxed the likeliest. A lower form can be missed, and the guest meets no other defect or guest. Twenty random cases were searched again, harder and from another seed but with the same potentials. They gave no lower interstitial, and one trap that was 0.04 eV lower. ", "definitions": "A solution energy is that of putting one guest atom in the crystal, in the lowest form found, and is positive where that costs energy. It's static unless it has the zero-point energies, of the guest and the gas alone. At a vacancy the guest may take the empty site or lie beside it, and the removed atom joins its own pure element (face-centred cubic Pd; diamond-cubic Si), so those energies are lower in a crystal that is poor in that element, and the sites are not for one equilibrium. A binding energy is that gained when an interstitial guest meets a vacancy that is already there. A solubility is the guests per host atom in equilibrium with 1 bar of each named gas, for an ideal gas and guests that don't meet. Above about −2 it only says how far the guest's activity must fall for the solution to be dilute, and any compound that the guest forms with the host would cap it. Values at a temperature count the guest's own harmonic vibrations and its equivalent places, but not the host's vibrations, expansion, melting or changes of phase, which can be worth a decade or two. A relaxation volume is the defect's swelling of the crystal at a fixed shape: the rise in the cell's pressure times its volume, over the bulk modulus for an even scaling of the perfect crystal. A free crystal's can differ much where the crystal is anisotropic or its atoms shift under pressure, and a small one even in sign. The strain energy is roughly what the even swelling would release, and hasn't been taken off.", "known_errors": "We found no sound measurement for this sort of guest and host, so these values are unchecked. In tests, a still finer mesh moved solution and binding energies by up to 0.07 eV (6%) in eight cases, harder datasets at 600 eV by up to 0.04 eV (1%) in six, and a self-consistent density moved five solution energies by up to 0.03 eV (1%). Seventeen metals' vacancies were within 3% of a second program's. The fine mesh's own correction can be 0.6 eV (20 to 60%), so the other methods, which borrow it, aren't wholly independent. The cell's size wasn't tested. Relaxation volumes come from the coarse mesh, and were up to 12% off for five interstitials, and probably about 20% for copper's vacancy, though one doubtful test gave 50%.", "doubts": ["Some of these results are doubtful; see the notes after them."], "host": {"name": "Pd₂Si", "structure": "Fe₂P type", "space_group": "P-62m (189)", "r²SCAN lattice constants, Å": [6.475, 6.475, 3.509], "r²SCAN bulk modulus, under a uniform stretch with no relaxation, GPa": 197, "supercell": "108 sites, about 11 Å or more from their images", "formation energy, eV per atom": {"r²SCAN": -0.69, "r²SCAN+rVV10": -0.7, "PBEsol": -0.76, "RPBE": -0.66}, "r²SCAN mean Bader charges, e": {"Pd": -0.39, "Si": 0.77}}, "forms": {"as an interstitial": {"solution energy, eV": {"from I₂ gas": {"static": {"r²SCAN": 3.58, "r²SCAN+rVV10": 3.46, "PBEsol": 3.48, "RPBE": 3.54}, "with zero-point energies": {"r²SCAN": 3.6, "r²SCAN+rVV10": 3.47, "PBEsol": 3.5, "RPBE": 3.55}}, "from HI, leaving H₂": {"static": {"r²SCAN": 3.66, "r²SCAN+rVV10": 3.52, "PBEsol": 3.57, "RPBE": 3.58}, "with zero-point energies": {"r²SCAN": 3.67, "r²SCAN+rVV10": 3.54, "PBEsol": 3.58, "RPBE": 3.59}}}, "agreement": "r²SCAN, r²SCAN+rVV10, PBEsol and RPBE put the static solution energy from I₂ gas from 3.46 to 3.58 eV, a spread of 3% of r²SCAN's value.", "log₁₀ of the solubility in this form": {"under I₂": {"100 °C": {"r²SCAN": -54.1, "r²SCAN+rVV10": -52.5, "PBEsol": -52.8, "RPBE": -53.6}, "400 °C": {"r²SCAN": -32.3, "r²SCAN+rVV10": -31.4, "PBEsol": -31.6, "RPBE": -32.0}, "800 °C": {"r²SCAN": -22.1, "r²SCAN+rVV10": -21.5, "PBEsol": -21.7, "RPBE": -21.9}}, "under HI and H₂": {"100 °C": {"r²SCAN": -55.8, "r²SCAN+rVV10": -54.0, "PBEsol": -54.6, "RPBE": -54.8}, "400 °C": {"r²SCAN": -33.5, "r²SCAN+rVV10": -32.5, "PBEsol": -32.8, "RPBE": -32.9}, "800 °C": {"r²SCAN": -23.0, "r²SCAN+rVV10": -22.4, "PBEsol": -22.6, "RPBE": -22.6}}}, "r²SCAN's lowest form": {"form": "The guest lies 1.75 Å from the nearest site, which is one of Si. Sites with no atom of their own within 0.7 Å: Si (1.8 Å from the guest), Si (1.8 Å from the guest). An atom of Si (3.1 Å from the guest) lies off the sites, or shares one. An atom of Si (3.1 Å from the guest) lies off the sites, or shares one.", "guest's nearest atoms' distances, Å": {"Pd": [2.57, 2.57, 2.57, 2.96, 2.96, 2.96, 2.96, 2.96, 2.96], "Si": [3.1, 3.1]}, "guest's Bader charge, e": 0.05, "guest's Bader volume, Å³": 20.5, "quanta of the guest's vibrations, meV": [11, 20, 20], "relaxation volume, Å³": 32.4, "strain energy of the fixed cell, eV": 0.42, "atoms around the guest (x y z from it, Å)": "Pd -0.65 -2.49 0.00; Pd -1.83 1.80 0.00; Pd 2.48 0.68 0.00; Pd -2.28 -0.42 1.84; Pd 1.50 -1.77 1.84; Pd 0.78 2.18 1.84; Pd -2.28 -0.42 -1.84; Pd 1.50 -1.77 -1.84; Pd 0.78 2.18 -1.84; Si 0.00 0.00 3.10; Si 0.00 0.00 -3.10"}, "other low forms": [{"static energy over that form, eV": {"r²SCAN": 0.13, "r²SCAN+rVV10": 0.15, "PBEsol": 0.19, "RPBE": 0.13}, "in r²SCAN": {"form": "The guest lies 1.08 Å from the nearest site, which is one of Si. Sites with no atom of their own within 0.7 Å: Si (1.1 Å from the guest), Si (2.4 Å from the guest), Si (4.6 Å from the guest). An atom of Si (3.1 Å from the guest) lies off the sites, or shares one. An atom of Si (3.2 Å from the guest) lies off the sites, or shares one. An atom of Si (5.7 Å from the guest) lies off the sites, or shares one.", "guest's nearest atoms' distances, Å": {"Pd": [2.61, 2.61, 2.61, 2.7, 2.7, 2.7], "Si": [3.15, 3.2]}, "guest's Bader charge, e": 0.06, "guest's Bader volume, Å³": 20.7, "quanta of the guest's vibrations, meV": [13, 20, 20], "relaxation volume, Å³": 33.5, "strain energy of the fixed cell, eV": 0.45, "atoms around the guest (x y z from it, Å)": "Pd -0.66 -2.42 0.73; Pd -1.76 1.78 0.73; Pd 2.43 0.63 0.73; Pd -2.40 -0.43 -1.16; Pd 1.58 -1.86 -1.16; Pd 0.82 2.30 -1.16; Si 0.00 0.00 3.15; Si 0.00 0.00 -3.20; Pd -2.31 -0.41 2.47; Pd 1.51 -1.79 2.47; Pd 0.80 2.20 2.47"}}]}, "at the Pd vacancy": {"site": "Pd has 2 kinds of site, and its lowest vacancy found is on the Wyckoff site 3g with or without the guest.", "lone vacancy's formation energy, eV": {"r²SCAN": 1.56, "r²SCAN+rVV10": 1.7, "PBEsol": 1.72, "RPBE": 1.45}, "solution energy, with the making of the vacancy, eV": {"from I₂ gas": {"static": {"r²SCAN": 3.66, "r²SCAN+rVV10": 3.56, "PBEsol": 3.59, "RPBE": 3.63}, "with zero-point energies": {"r²SCAN": 3.67, "r²SCAN+rVV10": 3.57, "PBEsol": 3.61, "RPBE": 3.64}}, "from HI, leaving H₂": {"static": {"r²SCAN": 3.74, "r²SCAN+rVV10": 3.63, "PBEsol": 3.68, "RPBE": 3.67}, "with zero-point energies": {"r²SCAN": 3.75, "r²SCAN+rVV10": 3.64, "PBEsol": 3.69, "RPBE": 3.68}}}, "binding energy, eV": {"static": {"r²SCAN": 1.48, "r²SCAN+rVV10": 1.6, "PBEsol": 1.6, "RPBE": 1.36}, "with zero-point energies": {"r²SCAN": 1.49, "r²SCAN+rVV10": 1.6, "PBEsol": 1.61, "RPBE": 1.36}}, "agreement": "r²SCAN, r²SCAN+rVV10, PBEsol and RPBE put the static binding energy from 1.36 to 1.60 eV, a spread of 16% of r²SCAN's value.", "log₁₀ of the vacancies per host atom that would trap half of the guests": {"100 °C": {"r²SCAN": -21.2, "r²SCAN+rVV10": -22.8, "PBEsol": -22.8, "RPBE": -19.5}, "400 °C": {"r²SCAN": -12.2, "r²SCAN+rVV10": -13.1, "PBEsol": -13.2, "RPBE": -11.3}, "800 °C": {"r²SCAN": -8.0, "r²SCAN+rVV10": -8.6, "PBEsol": -8.6, "RPBE": -7.4}}, "in r²SCAN": {"form": "The guest lies 1.25 Å from the nearest site, which is one of Pd. Sites with no atom of their own within 0.7 Å: Pd (1.2 Å from the guest), Si (1.9 Å from the guest), Si (1.9 Å from the guest). An atom of Si (3.1 Å from the guest) lies off the sites, or shares one. An atom of Si (3.1 Å from the guest) lies off the sites, or shares one.", "guest's nearest atoms' distances, Å": {"Pd": [2.72, 2.76, 2.79, 2.79, 2.86, 2.86, 3.5, 3.5], "Si": [3.1, 3.1, 3.3]}, "guest's Bader charge, e": -0.02, "guest's Bader volume, Å³": 23.0, "quanta of the guest's vibrations, meV": [11, 15, 16], "relaxation volume, Å³": 21.2, "strain energy of the fixed cell, eV": 0.18, "atoms around the guest (x y z from it, Å)": "Pd -1.33 2.37 0.00; Pd 2.47 1.22 0.00; Pd 1.74 -1.07 1.90; Pd 1.74 -1.07 -1.90; Pd -2.14 0.33 1.87; Pd -2.14 0.33 -1.87; Si 0.21 0.73 3.00; Si 0.21 0.73 -3.00; Si -3.11 -1.11 0.00; Pd 0.97 2.83 1.82; Pd 0.97 2.83 -1.82"}}, "at the Si vacancy": {"site": "Si has 2 kinds of site, and its lowest vacancy found is on the Wyckoff site 2c with or without the guest.", "lone vacancy's formation energy, eV": {"r²SCAN": 2.32, "r²SCAN+rVV10": 2.52, "PBEsol": 2.95, "RPBE": 2.1}, "solution energy, with the making of the vacancy, eV": {"from I₂ gas": {"static": {"r²SCAN": 2.89, "r²SCAN+rVV10": 2.78, "PBEsol": 2.96, "RPBE": 3.06}, "with zero-point energies": {"r²SCAN": 2.91, "r²SCAN+rVV10": 2.79, "PBEsol": 2.98, "RPBE": 3.08}}, "from HI, leaving H₂": {"static": {"r²SCAN": 2.97, "r²SCAN+rVV10": 2.84, "PBEsol": 3.04, "RPBE": 3.1}, "with zero-point energies": {"r²SCAN": 2.99, "r²SCAN+rVV10": 2.86, "PBEsol": 3.06, "RPBE": 3.12}}}, "binding energy, eV": {"static": {"r²SCAN": 3.01, "r²SCAN+rVV10": 3.2, "PBEsol": 3.48, "RPBE": 2.58}, "with zero-point energies": {"r²SCAN": 3.01, "r²SCAN+rVV10": 3.19, "PBEsol": 3.47, "RPBE": 2.58}}, "agreement": "r²SCAN, r²SCAN+rVV10, PBEsol and RPBE put the static binding energy from 2.58 to 3.48 eV, a spread of 30% of r²SCAN's value.", "log₁₀ of the vacancies per host atom that would trap half of the guests": {"100 °C": {"r²SCAN": -41.2, "r²SCAN+rVV10": -43.8, "PBEsol": -47.6, "RPBE": -35.4}, "400 °C": {"r²SCAN": -23.1, "r²SCAN+rVV10": -24.5, "PBEsol": -26.6, "RPBE": -19.9}, "800 °C": {"r²SCAN": -14.6, "r²SCAN+rVV10": -15.5, "PBEsol": -16.8, "RPBE": -12.6}}, "in r²SCAN": {"form": "The guest is on a site of Si, 0.0 Å from its centre.", "guest's nearest atoms' distances, Å": {"Pd": [2.57, 2.57, 2.57, 2.89, 2.89, 2.89, 2.89, 2.89, 2.89]}, "guest's Bader charge, e": 0.09, "guest's Bader volume, Å³": 20.7, "quanta of the guest's vibrations, meV": [11, 21, 21], "relaxation volume, Å³": 17.1, "strain energy of the fixed cell, eV": 0.12, "atoms around the guest (x y z from it, Å)": "Pd -2.53 -0.43 0.00; Pd 1.64 -1.98 0.00; Pd 0.90 2.41 0.00; Pd -0.69 -2.14 -1.81; Pd -1.51 1.67 -1.81; Pd 2.20 0.47 -1.81; Pd -0.69 -2.14 1.81; Pd -1.51 1.67 1.81; Pd 2.20 0.47 1.81"}}}, "notes_on_the_results": {"doubts": ["The fixed cell holds 0.42 eV of strain with the lowest interstitial, and in a larger one its energy would probably be lower by half of that or more."]}, "run_times": ["a perfect crystal, relaxed in r²SCAN in VASP, 4 runs (1 to 9 atoms): 72 to 520 s each on 32 vCPUs (AMD EPYC, Intel Xeon).", "a perfect crystal, relaxed in PBEsol in VASP, 3 runs (1 to 9 atoms): 35 to 534 s each on 32 vCPUs (AMD EPYC, Intel Xeon).", "a perfect crystal, relaxed in RPBE in VASP, 3 runs (1 to 9 atoms): 33 to 388 s each on 32 vCPUs (AMD EPYC, Intel Xeon).", "a perfect crystal, relaxed in r²SCAN+rVV10 in VASP, 3 runs (1 to 9 atoms): 38 to 1,070 s each on 32 vCPUs (AMD EPYC, Intel Xeon).", "a reference gas, relaxed in r²SCAN in VASP, with its vibrations, 3 runs (2 atoms): 191 to 381 s each on 16 vCPUs (AMD EPYC, Intel Xeon).", "a reference gas, relaxed in PBEsol in VASP, with its vibrations, 3 runs (2 atoms): 65 to 195 s each on 16 vCPUs (AMD EPYC).", "a reference gas, relaxed in RPBE in VASP, with its vibrations, 3 runs (2 atoms): 65 to 102 s each on 16 vCPUs (AMD EPYC).", "a reference gas, relaxed in r²SCAN+rVV10 in VASP, with its vibrations, 3 runs (2 atoms): 435 to 550 s each on 16 vCPUs (AMD EPYC, Intel Xeon).", "single points in r²SCAN and r²SCAN+rVV10 in VASP, with Bader charges by critic2, and r²SCAN's levels on the fine mesh, 11 runs (107 to 109 atoms): 1,600 to 8,275 s each on 32 vCPUs (AMD EPYC, Intel Xeon).", "a PBEsol single point in VASP, on the coarse mesh, 11 runs (107 to 109 atoms): 466 to 978 s each on 16 vCPUs (AMD EPYC, Intel Xeon).", "a RPBE single point in VASP, on the coarse mesh, 11 runs (107 to 109 atoms): 392 to 883 s each on 16 vCPUs (AMD EPYC, Intel Xeon).", "a search for forms and paths with the learned potential PET-OMat-S 1.0, which only proposes structures (109 atoms): 1,414 s on 8 vCPUs (Intel Xeon).", "a search for forms and paths with the learned potential PET-MAD-S 1.6, which only proposes structures (109 atoms): 1,989 s on 8 vCPUs (Intel Xeon).", "the choice of the next runs, with any further paths from the learned potential PET-OMat-S 1.0, 11 runs: 3 to 291 s each on 4 vCPUs (AMD EPYC, Intel Xeon).", "a r²SCAN single point in VASP, to screen a proposed structure, 136 runs (107 to 109 atoms): 394 to 1,976 s each on 16 vCPUs (AMD EPYC, Intel Xeon).", "a r²SCAN relaxation in VASP, with the guest's force constants, 13 runs (108 to 109 atoms): 1,479 to 4,010 s each on 32 vCPUs (AMD EPYC, Intel Xeon).", "a r²SCAN search for a saddle in VASP, with the guest's force constants and a descent to its ends, 15 runs (109 atoms): 1,509 to 24,759 s each on 32 vCPUs (AMD EPYC, Intel Xeon).", "a r²SCAN search for a saddle in VASP, from an elastic band, with the guest's force constants and a descent to its ends, 2 runs (109 atoms): 12,834 to 14,317 s each on 32 vCPUs (AMD EPYC).", "the choice of the next runs, with any further paths from the learned potential PET-OMat-S 1.0, 11 runs: 2 to 41 s each on 16 vCPUs (AMD EPYC 9755, Intel Xeon 6975P-C).", "PBEsol single points in VASP, with and without spin, 4 runs (108 to 109 atoms): 1,329 to 2,099 s each on 16 vCPUs (AMD EPYC).", "a search for single sites' forms with the learned potential PET-MAD-S 1.6, which only proposes structures, 2 runs (107 atoms): 1,439 to 1,622 s each on 4 vCPUs (AMD EPYC).", "a search for single sites' forms with the learned potential PET-OMat-S 1.0, which only proposes structures, 2 runs (107 atoms): 1,088 to 1,209 s each on 4 vCPUs (AMD EPYC).", "a r²SCAN relaxation in VASP, 4 runs (107 atoms): 832 to 959 s each on 32 vCPUs (AMD EPYC, Intel Xeon).", "a search for the guest's forms at a vacancy with the learned potential PET-OMat-S 1.0, which only proposes structures, 4 runs (108 atoms): 368 to 763 s each on 8 vCPUs (AMD EPYC, Intel Xeon).", "a search for the guest's forms at a vacancy with the learned potential PET-MAD-S 1.6, which only proposes structures, 2 runs (108 atoms): 814 to 1,078 s each on 8 vCPUs (AMD EPYC)."]}